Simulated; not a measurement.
{"formula": "AgSbO(SeO3)2", "space_group": "Cmcm", "property": "phonon spectrum", "method": {"name": "harmonic phonons by finite displacements in r²SCAN+rVV10", "program": "Our DFT code for the forces and phonopy 4.13 for the interpolation, with our own scripts for the force constants and sums", "known_error": "In our tests of r²SCAN, 11 of 136 crystals with a measured structure had an imaginary mode, and in 7 crystals whose lowest mode was at 20i to 73i cm⁻¹, VASP's lay within 9 cm⁻¹ of it."}, "notes": ["The force constants are from frozen waves at 6 distinct wavevectors, on a superlattice that is at least 13 Å across.", "The LO–TO splitting is from Born charges and ε∞ found by perturbation theory in our DFT code with r²SCAN.", "The optical frequencies at Γ are without the shift of the longitudinal modes.", "The zone's boundary is listed only where a wave doubles the cell.", "The dispersion's lines are in the reciprocal axes of the conventional cell, and run from Γ up to the wave that doubles the primitive cell. A point with * is interpolated, which is least sure for the lowest branches, and can make a real mode imaginary. At ζ = 0 the longitudinal modes have their shift for that direction.", "A negative frequency is an imaginary one.", "Wavevectors q are in the reciprocal axes of the conventional cell.", "The values leave out spin–orbit coupling.", "The remaining notes are on the crystal's structure and ground state.", "r²SCAN+rVV10 puts Cu's and Ag's filled d levels too high, so such a compound's gap is typically 0.8 to 1.5 eV too narrow, and can close."], "caution": "Some of these results are doubtful; see the notes after them.", "values": {"has_imaginary_modes": true, "most_imaginary_frequency_cm-1": -66, "most_imaginary_at": "q = (1, 0, 0)", "highest_frequency_cm-1": 879, "optical_frequencies_at_gamma_cm-1": [-26, 31, 44, 48, 58, 63, 71, 81, 98, 100, 128, 128, 139, 147, 149, 164, 172, 180, 183, 186, 188, 189, 190, 206, 206, 210, 233, 241, 242, 266, 290, 308, 323, 323, 333, 346, 358, 373, 390, 402, 406, 406, 408, 408, 409, 429, 446, 460, 462, 604, 617, 646, 651, 662, 719, 724, 778, 795, 833, 843, 856, 857, 860], "highest_longitudinal_frequency_at_gamma_cm-1": 879, "frequencies_at_zone_boundary_cm-1": {"q = (1, 0, 0)": [-66, 30, 32, 38, 40, 65, 69, 69, 80, 88, 94, 95, 118, 122, 126, 128, 137, 140, 154, 160, 160, 189, 192, 199, 206, 206, 207, 209, 220, 225, 230, 244, 268, 307, 307, 318, 323, 343, 350, 360, 376, 379, 393, 394, 413, 415, 426, 428, 430, 446, 462, 481, 582, 604, 664, 672, 673, 712, 715, 795, 818, 822, 846, 847, 871, 876], "q = (1/2, 1/2, 0)": [-54, 27, 33, 37, 40, 45, 63, 73, 75, 77, 97, 110, 114, 116, 119, 123, 138, 148, 156, 171, 175, 185, 186, 186, 199, 208, 209, 214, 221, 227, 228, 235, 280, 301, 301, 313, 330, 339, 353, 362, 365, 382, 395, 397, 408, 408, 415, 426, 431, 447, 460, 486, 590, 614, 648, 669, 687, 698, 750, 795, 807, 851, 851, 854, 858, 863], "q = (1, 0, 1/2)": [-36, -36, 36, 36, 44, 44, 68, 68, 88, 88, 102, 102, 118, 118, 140, 140, 151, 151, 167, 167, 171, 171, 179, 179, 198, 198, 216, 216, 223, 223, 248, 248, 271, 271, 293, 293, 333, 333, 367, 367, 386, 386, 400, 400, 408, 408, 424, 424, 438, 438, 452, 452, 632, 632, 692, 692, 698, 698, 702, 702, 833, 833, 841, 841, 877, 877], "q = (1/2, 1/2, 1/2)": [-34, -34, 38, 38, 54, 54, 62, 62, 84, 84, 99, 99, 119, 119, 145, 145, 150, 150, 165, 165, 171, 171, 180, 180, 187, 187, 217, 217, 225, 225, 252, 252, 275, 275, 300, 300, 333, 333, 362, 362, 385, 385, 397, 397, 411, 411, 416, 416, 438, 438, 456, 456, 622, 622, 689, 689, 702, 702, 711, 711, 837, 837, 855, 855, 865, 865], "q = (0, 0, 1/2)": [35, 35, 40, 40, 53, 53, 67, 67, 79, 79, 85, 85, 112, 112, 148, 148, 152, 152, 156, 156, 168, 168, 182, 182, 192, 192, 220, 220, 223, 223, 260, 260, 283, 283, 304, 304, 327, 327, 352, 352, 397, 397, 403, 403, 409, 409, 411, 411, 439, 439, 454, 454, 616, 616, 688, 688, 701, 701, 738, 738, 832, 832, 858, 858, 860, 860]}, "dispersion_cm-1": {"(ζ, 0, 0)": {"ζ = 0": [-26, 0, 0, 0, 31, 44, 48, 62, 63, 71, 81, 98, 100, 128, 128, 139, 148, 149, 164, 172, 180, 183, 186, 188, 189, 190, 206, 206, 210, 241, 242, 242, 266, 308, 323, 323, 331, 333, 346, 358, 390, 395, 402, 407, 408, 408, 409, 429, 432, 446, 460, 462, 604, 617, 646, 651, 662, 724, 748, 778, 795, 833, 843, 856, 860, 879], "ζ = 1/2*": [-40, 15, 30, 35, 36, 47, 57, 63, 67, 71, 83, 105, 110, 126, 133, 135, 141, 153, 154, 157, 163, 181, 188, 191, 198, 203, 210, 215, 217, 231, 237, 242, 267, 307, 313, 323, 325, 340, 353, 355, 381, 384, 396, 401, 410, 419, 421, 422, 432, 446, 460, 472, 592, 609, 657, 663, 667, 718, 727, 795, 802, 827, 844, 852, 866, 878], "ζ = 1": [-66, 30, 32, 38, 40, 65, 69, 69, 80, 88, 94, 95, 118, 122, 126, 128, 137, 140, 154, 160, 160, 189, 192, 199, 206, 206, 207, 209, 220, 225, 230, 244, 268, 307, 307, 318, 323, 343, 350, 360, 376, 379, 393, 394, 413, 415, 426, 428, 430, 446, 462, 481, 582, 604, 664, 672, 673, 712, 715, 795, 818, 822, 846, 847, 871, 876]}, "(0, ζ, 0)": {"ζ = 0": [-26, 0, 0, 0, 31, 48, 48, 58, 63, 80, 81, 98, 100, 128, 128, 139, 147, 155, 164, 172, 180, 183, 186, 188, 189, 193, 206, 206, 223, 233, 241, 242, 266, 290, 315, 323, 323, 333, 346, 358, 373, 390, 402, 406, 407, 408, 409, 409, 429, 446, 460, 493, 604, 617, 646, 651, 662, 719, 778, 795, 821, 843, 855, 856, 857, 860], "ζ = 1/2*": [-58, 24, 33, 39, 43, 53, 58, 62, 78, 83, 92, 107, 110, 119, 120, 126, 139, 157, 160, 164, 167, 187, 188, 192, 194, 203, 210, 215, 223, 229, 235, 235, 278, 298, 304, 308, 328, 340, 355, 359, 366, 386, 387, 394, 408, 412, 416, 427, 429, 448, 459, 488, 592, 609, 657, 663, 684, 705, 739, 795, 820, 843, 851, 853, 859, 870], "ζ = 1": [-66, 30, 32, 38, 40, 65, 69, 69, 80, 88, 94, 95, 118, 122, 126, 128, 137, 140, 154, 160, 160, 189, 192, 199, 206, 206, 207, 209, 220, 225, 230, 244, 268, 307, 307, 318, 323, 343, 350, 360, 376, 379, 393, 394, 413, 415, 426, 428, 430, 446, 462, 481, 582, 604, 664, 672, 673, 712, 715, 795, 818, 822, 846, 847, 871, 876]}, "(0, 0, ζ)": {"ζ = 0": [-26, 0, 0, 0, 32, 44, 48, 58, 63, 71, 82, 98, 100, 128, 128, 139, 147, 149, 164, 172, 180, 183, 187, 188, 189, 190, 206, 210, 233, 241, 242, 242, 266, 290, 308, 323, 323, 333, 346, 358, 373, 390, 402, 406, 407, 408, 408, 429, 446, 447, 460, 462, 604, 617, 651, 662, 719, 724, 742, 778, 833, 834, 843, 856, 857, 860], "ζ = 1/4*": [15, 31, 31, 32, 47, 50, 59, 63, 67, 70, 91, 102, 106, 108, 134, 141, 142, 150, 160, 165, 177, 178, 181, 190, 199, 199, 201, 205, 231, 236, 246, 257, 267, 293, 303, 318, 324, 331, 347, 364, 372, 397, 402, 402, 408, 408, 411, 424, 444, 448, 452, 458, 607, 633, 638, 681, 715, 728, 733, 756, 832, 833, 853, 857, 858, 859], "ζ = 1/2": [35, 35, 40, 40, 53, 53, 67, 67, 79, 79, 85, 85, 112, 112, 148, 148, 152, 152, 156, 156, 168, 168, 182, 182, 192, 192, 220, 220, 223, 223, 260, 260, 283, 283, 304, 304, 327, 327, 352, 352, 397, 397, 403, 403, 409, 409, 411, 411, 439, 439, 454, 454, 616, 616, 688, 688, 701, 701, 738, 738, 832, 832, 858, 858, 860, 860]}}, "density_of_states": {"bin_width_cm-1": 50, "percent_of_modes": [6, 9, 9, 12, 9, 4, 6, 8, 10, 3, 0, 1, 3, 4, 4, 1, 5, 4], "percent_imaginary": 1.7}, "mean_frequency_cm-1": null, "zero_point_energy_meV_per_atom": null, "vibrational_entropy_J_per_K_mol_atoms": null, "isochoric_heat_capacity_J_per_K_mol_atoms": null}, "structure": {"cell": {"a": 10.713, "b": 7.802, "c": 7.149}, "sites": [["Ag", "4a", 0, 0, 0], ["Sb", "4b", 0, 0.5, 0], ["Se", "8g", 0.2122, 0.2418, 0.25], ["O", "4c", 0, 0.5945, 0.25], ["O", "8g", 0.1516, 0.046, 0.25], ["O", "16h", 0.1305, 0.3252, 0.056]], "relaxed_in": "r²SCAN+rVV10", "starting_structure": "a guess, made by putting other elements into another crystal's structure, and relaxing or resizing it with learned potentials"}, "ground_state": {"method": "r²SCAN+rVV10", "program": "our DFT code", "energy_above_hull_meV_per_atom": 0, "magnetic_order": "none"}, "notes_on_the_results": {"notes": ["There are imaginary modes at 5 of the 6 wavevectors that were calculated. The lowest calculated mode is 66i cm⁻¹ at the zone-boundary point q = (1, 0, 0). It has 88% of its kinetic energy on O and 12% on Se. O moves furthest. So the crystal would distort at 0 K, unless zero-point motion prevents it. Heat can make such a structure stable, which harmonic phonons can't show.", "The sums over the modes don't count as values, since they need every mode to be real. With every imaginary mode, which is 1.7% of all, taken as a real one of the same size, the sums over the zone give a mean frequency of 340 cm⁻¹, a zero-point energy of 63.2 meV per atom, and at 298 K an entropy of 24.6 and a heat capacity of 19.3 J/(K·mol of atoms). The lowest gap in the spectrum runs from 493 to 582 cm⁻¹."]}, "run_times": {"this_property": ["Our DFT code, r²SCAN+rVV10 single point, 92 runs: from 14 s (22 atoms, 128 k-points) to 61 s (44 atoms, 64 k-points) on 16 vCPUs (AMD EPYC), summing to 61 min.", "Our DFT code, r²SCAN DFPT permittivity and Born charges with their ground state (22 atoms, 48 k-points, further k-points of its own for the field's response): 31 s on 16 vCPUs (AMD EPYC).", "phonopy, phonon spectrum and thermal properties from given force constants (22 atoms): 6 s on 4 vCPUs (AMD EPYC).", "phonopy, phonon density of states from given force constants (22 atoms): 3 s on 4 vCPUs (AMD EPYC).", "phonopy, phonon dispersion from given force constants (22 atoms): 2 s on 4 vCPUs (AMD EPYC).", "Together these used 16 vCPU-hours."]}}